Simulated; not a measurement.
{"material": "Fd-3m ZnGa₂O₄(110) on Fddd Ag₂SO₄(011)", "family": "junctions of semiconductors and insulators", "design": {"substrate": "Ag2SO4", "film": "ZnGa2O4", "fit": 1}, "method": "One abrupt interface between two stoichiometric slabs in vacuum, at 0 K, with the film strained to the substrate. Indices are on the axes of each space group's standard setting. Each crystal was relaxed beforehand in r²SCAN+rVV10 in VASP. The learned potential PET-MAD ranked its faces and endings, and with D3 chose the arrangement, and but for magnetic metals and some other magnets set the film's thinning and inner displacements and each slab's far face, which DFT holds as they are. r²SCAN+rVV10 in our DFT code (PAW, 480 eV, dipole correction) relaxed up to 6 Å on each side of the interface, and the same atoms of each slab alone, for up to three pairs of endings. The values are those of the pair with the highest work of separation less the cost of its two cuts, which is the potential's less what the bare slabs gain in DFT. Band edges are those of the unstrained bulk crystals in HSE06, plus any spin–orbit shift from r²SCAN in VASP, lined up by the atoms' potentials in each slab's middle, and followed to the interface along any field there.", "check_against_measurements": {"summary": "The valence offsets were compared with published measurements on 103 pairs, whatever face was measured, and the conduction offsets on 40, many of them derived from measured gaps. They were 0.91 and 0.93 eV off (root mean square). Half of the valence offsets were within 0.38 eV, but 19 missed by over 1 eV, and the worst by 3.9 eV. Sorted afterwards, those with a face that is said to be made neutral by a partly filled plane, or with a warning of a field, did no better than predicting no change, and those with a gap of over 6 eV were about 1.2 eV off. The work and the dipole are unchecked. About a fifth of the library was added after this comparison: most of its magnets, ordered alloys and semimetals, every crystal of over 24 atoms, and those with Pr, Nd or a noble gas.", "properties": {"valence offset": {"bar": "missed, with a mean error in a change of 0.92 eV, against a bar of 0.35 and 1.76 for predicting no change", "least_change_taken_as_resolved": "0.95 eV"}, "conduction offset": {"bar": "missed, with a mean error in a change of 0.70 eV, against a bar of 0.35 and 1.42 for predicting no change", "least_change_taken_as_resolved": "0.95 eV"}}}, "known_limit": "Our DFT code often warns that a k-mesh, which is shifted off Γ, lacks the crystal's symmetry. For 107 bulk crystals with that warning, the HSE06 gaps were within 0.1 eV of VASP's. Its effect on the slabs is untested.", "warnings": ["Nothing tests how far the two crystals would react in time, or whether this interface could be grown. Other faces, endings or oxygen contents can give very different values."], "caution": "Some of these results are doubtful; see the notes after them.", "substrate": {"formula": "Ag2SO4", "space_group": "Fddd", "lattice_lengths_A": [5.774, 10.155, 12.617], "face": "(011)", "cells_in_the_ending": 1, "outer_planes_before_relaxing": "Ag₂O₂, S₂O₄ at 1.4 Å, Ag₂O₂ at 2.8 Å", "on_the_relaxed_bare_face": "each element's outermost atom lies at a depth of 0.0 Å for O, 0.4 Å for Ag and 1.2 Å for S", "hse06_gap_eV": 3.16, "r2scan_rvv10_gap_without_spin_orbit_coupling_eV": 1.77, "spin_orbit_coupling_included": true, "bare_ionisation_energy_eV": 7.05, "bare_electron_affinity_eV": 3.88}, "film": {"formula": "ZnGa2O4", "space_group": "Fd-3m", "lattice_lengths_A": [8.322, 8.322, 8.322], "face": "(110)", "cells_in_the_ending": 1, "outer_planes_before_relaxing": "GaO₂, Zn₂Ga₂O₄ at 1.6 Å, Ga₂O₄ at 3.1 Å (the cut goes through a plane of Ga₂O₄, and leaves it partly filled, with GaO₂)", "on_the_relaxed_bare_face": "each element's outermost atom lies at a depth of 0.0 Å for O, 0.5 Å for Ga and 1.5 Å for Zn", "note": "The lattice lengths are the unstrained crystal's, and the bare levels the strained film's.", "hse06_gap_eV": 4.42, "r2scan_rvv10_gap_without_spin_orbit_coupling_eV": 3.2, "spin_orbit_coupling_included": true, "bare_ionisation_energy_eV": 8.63, "bare_electron_affinity_eV": 4.21}, "fit": "1 cell of ZnGa₂O₄(110) on 1 of Ag₂SO₄(011), with [1-10] along [100], in 46.8 Å² and 168 atoms; the film is strained by −1.9% and −2.7% in the plane and +2.1% along its normal", "values": {"valence_offset_eV": -0.77, "conduction_offset_eV": 0.49, "work_of_separation_J_per_m2": 1.33, "shortest_distance_across_A": 2.01, "interface_dipole_eV": 0.82, "alignment": "straddling (type I), with the lower conduction edge in Ag₂SO₄ and the higher valence edge in Ag₂SO₄"}, "standard_errors": {}, "definitions": {"valence_offset_eV": "The film's valence edge less the substrate's.", "conduction_offset_eV": "The film's conduction edge less the substrate's.", "work_of_separation_J_per_m2": "The energy to part the interface into two relaxed slabs, with the film still strained.", "shortest_distance_across_A": "The shortest distance between an atom of the substrate and one of the film.", "interface_dipole_eV": "How far joining raises the film's levels against the substrate's, from where a common vacuum level puts them."}, "search": ["the learned potential PET-MAD, with D3's dispersion, relaxed 32 placings, and has a work of separation of 1.26 J/m² for this one", "Ag₂SO₄ ends, before relaxing and in one cell of its face, in Ag₂O₂, S₂O₄ at 1.4 Å, Ag₂O₂ at 2.8 Å", "ZnGa₂O₄ ends, before relaxing and in one cell of its face, in GaO₂, Zn₂Ga₂O₄ at 1.6 Å, Ga₂O₄ at 3.1 Å (the cut goes through a plane of Ga₂O₄, and leaves it partly filled, with GaO₂)"], "other_endings": [], "bonding": "shortest distance across 2.01 Å (Ga–O, the film's atom first); contacts within 1.17 times their covalent radii and 0.7 Å of both atoms' shortest: Ga–O 6.4 per nm² at 2.01–2.18 Å, O–Ag 6.4 per nm² at 2.33–2.44 Å, Zn–Ag 4.3 per nm² at 2.62–2.74 Å", "structure": {"cell_A": [[5.774, 0.0, 0.0], [0.0, 8.098, 0.0], [0.0, 0.0, 53.76]], "symbols": "Ag Ag O O O O S S O O O O Ag Ag Ag Ag O O O O S S O O O O Ag Ag Ag Ag O O O O S S O O O O Ag Ag Ag Ag O O O O S S O O O O Ag Ag Ag Ag O O O O S S O O O O Ag Ag O Ga O Zn Zn Ga Ga O O O O O O Ga Ga O O Zn Zn Ga Ga O O O O O O Ga Ga O O Zn Zn Ga Ga O O O O O O Ga Ga O O Zn Zn Ga Ga O O O O O O Ga Ga O O Zn Zn Ga Ga O O O O O O Ga Ga O O Zn Zn Ga Ga O O O O O O Ga Ga O O Zn Zn Ga Ga O O O O O Ga O", "substrate_atoms": 70, "positions_from_the_learned_potential_A": [[1.54, 1.27, 7.01], [5.65, 5.32, 7.01], [3.51, 0.46, 6.65], [3.68, 4.51, 6.64], [1.92, 5.9, 7.59], [5.27, 1.86, 7.59], [4.42, 0.64, 7.79], [2.78, 4.69, 7.79], [5.3, 7.56, 7.94], [1.9, 3.51, 7.95], [3.56, 4.87, 9.06], [3.64, 0.82, 9.06], [5.6, 3.49, 9.31], [1.59, 7.54, 9.31], [4.36, 6.72, 10.31], [2.85, 2.67, 10.31], [0.59, 5.38, 10.61], [0.85, 1.33, 10.61], [4.93, 2.67, 11.68], [2.29, 6.72, 11.68], [1.44, 5.5, 11.82], [5.77, 1.45, 11.82], [2.29, 4.29, 11.96], [4.93, 0.24, 11.96], [0.84, 1.58, 13.03], [0.6, 5.63, 13.03], [2.89, 0.3, 13.25], [4.33, 4.35, 13.25], [1.44, 3.47, 14.34], [5.77, 7.52, 14.34], [3.49, 2.19, 14.56], [3.73, 6.24, 14.56], [2.04, 7.58, 15.64], [5.17, 3.53, 15.64], [4.33, 2.32, 15.78], [2.89, 6.37, 15.78], [5.17, 1.11, 15.91], [2.04, 5.15, 15.91], [3.73, 6.49, 16.99], [3.49, 2.44, 16.99], [5.77, 5.21, 17.21], [1.44, 1.16, 17.21], [4.33, 0.29, 18.3], [2.89, 4.34, 18.3], [0.6, 7.11, 18.52], [0.84, 3.06, 18.52], [4.93, 4.4, 19.59], [2.29, 0.35, 19.59], [1.44, 7.23, 19.73], [5.77, 3.18, 19.73], [2.29, 6.02, 19.87], [4.93, 1.97, 19.87], [0.84, 3.31, 20.96], [0.59, 7.35, 20.94], [2.93, 2.22, 21.04], [4.48, 5.82, 21.3], [1.77, 5.22, 22.29], [5.51, 1.3, 22.33], [3.51, 4.22, 23.63], [3.57, 7.75, 22.08], [1.94, 1.1, 23.05], [5.48, 5.63, 23.56], [4.83, 4.49, 24.23], [2.95, 0.06, 23.35], [5.64, 3.26, 24.13], [2.34, 6.95, 24.0], [3.99, 0.62, 24.23], [4.66, 4.86, 25.71], [5.04, 1.56, 25.89], [2.1, 2.77, 24.9], [1.81, 0.47, 47.12], [1.81, 6.9, 46.65], [1.81, 5.02, 46.68], [1.81, 1.7, 45.66], [4.7, 7.72, 45.06], [0.48, 4.69, 45.26], [3.14, 4.69, 45.26], [3.17, 6.68, 45.29], [3.32, 2.88, 45.31], [0.44, 6.68, 45.3], [0.3, 2.88, 45.31], [1.81, 4.92, 43.88], [4.7, 4.76, 44.1], [4.7, 2.75, 43.99], [1.81, 6.85, 43.77], [1.81, 0.66, 43.72], [4.7, 0.85, 43.68], [4.7, 5.75, 42.36], [1.81, 3.77, 42.29], [3.24, 0.8, 42.35], [0.38, 0.8, 42.35], [0.2, 2.73, 42.36], [0.48, 6.92, 42.33], [3.41, 2.73, 42.36], [3.14, 6.92, 42.33], [4.69, 0.85, 41.0], [1.81, 0.69, 41.0], [1.81, 6.84, 40.85], [4.7, 2.79, 40.85], [4.69, 4.74, 40.7], [1.81, 4.9, 40.7], [1.81, 1.74, 39.35], [4.69, 7.89, 39.35], [0.36, 4.82, 39.35], [3.25, 4.82, 39.35], [3.11, 6.77, 39.35], [3.39, 2.87, 39.35], [0.5, 6.77, 39.35], [0.23, 2.87, 39.35], [1.81, 4.9, 38.0], [4.7, 4.74, 38.0], [4.7, 2.8, 37.85], [1.81, 6.84, 37.85], [1.81, 0.69, 37.7], [4.7, 0.85, 37.7], [4.7, 5.79, 36.35], [1.81, 3.84, 36.35], [3.25, 0.77, 36.35], [0.36, 0.77, 36.35], [0.23, 2.72, 36.35], [0.5, 6.91, 36.35], [3.39, 2.72, 36.35], [3.12, 6.92, 36.35], [4.69, 0.85, 34.99], [1.81, 0.69, 34.99], [1.81, 6.84, 34.85], [4.7, 2.79, 34.84], [4.69, 4.74, 34.7], [1.81, 4.9, 34.7], [1.81, 1.74, 33.35], [4.69, 7.89, 33.34], [0.36, 4.82, 33.35], [3.25, 4.82, 33.34], [3.11, 6.77, 33.34], [3.39, 2.87, 33.34], [0.5, 6.77, 33.34], [0.23, 2.87, 33.34], [1.81, 4.9, 31.99], [4.7, 4.74, 31.99], [4.7, 2.8, 31.84], [1.81, 6.84, 31.84], [1.81, 0.69, 31.7], [4.7, 0.85, 31.7], [4.69, 5.75, 30.32], [1.81, 3.84, 30.35], [3.25, 0.78, 30.37], [0.37, 0.78, 30.36], [0.22, 2.74, 30.35], [0.48, 6.91, 30.37], [3.4, 2.74, 30.32], [3.12, 6.9, 30.34], [4.7, 0.86, 29.03], [1.81, 0.66, 29.04], [1.8, 6.81, 28.88], [4.68, 2.82, 28.79], [4.67, 4.8, 28.57], [1.83, 4.9, 28.71], [1.82, 1.71, 27.42], [4.71, 7.75, 27.58], [0.41, 4.75, 27.31], [3.19, 4.76, 27.27], [3.12, 6.79, 27.28], [3.36, 2.86, 27.35], [0.46, 6.71, 27.38], [0.28, 2.9, 27.45], [1.78, 5.02, 25.97], [1.77, 6.97, 25.92], [1.37, 0.66, 25.88]], "relaxed_positions_A": [[1.54, 1.27, 7.01], [5.65, 5.32, 7.01], [3.51, 0.46, 6.65], [3.68, 4.51, 6.64], [1.92, 5.9, 7.59], [5.27, 1.86, 7.59], [4.42, 0.64, 7.79], [2.78, 4.69, 7.79], [5.3, 7.56, 7.94], [1.9, 3.51, 7.95], [3.56, 4.87, 9.06], [3.64, 0.82, 9.06], [5.6, 3.49, 9.31], [1.59, 7.54, 9.31], [4.36, 6.72, 10.31], [2.85, 2.67, 10.31], [0.59, 5.38, 10.61], [0.85, 1.33, 10.61], [4.93, 2.67, 11.68], [2.29, 6.72, 11.68], [1.44, 5.5, 11.82], [5.77, 1.45, 11.82], [2.29, 4.29, 11.96], [4.93, 0.24, 11.96], [0.84, 1.58, 13.03], [0.6, 5.63, 13.03], [2.89, 0.3, 13.25], [4.33, 4.35, 13.25], [1.44, 3.47, 14.34], [5.77, 7.52, 14.34], [3.49, 2.19, 14.56], [3.73, 6.24, 14.56], [2.04, 7.58, 15.64], [5.17, 3.53, 15.64], [4.33, 2.32, 15.78], [2.89, 6.37, 15.78], [5.17, 1.11, 15.91], [2.04, 5.15, 15.91], [3.73, 6.49, 16.99], [3.49, 2.44, 16.99], [5.77, 5.21, 17.21], [1.44, 1.16, 17.21], [4.33, 0.29, 18.3], [2.89, 4.34, 18.3], [0.6, 7.11, 18.52], [0.84, 3.06, 18.52], [4.93, 4.4, 19.59], [2.29, 0.35, 19.59], [1.44, 7.23, 19.73], [5.77, 3.18, 19.73], [2.29, 6.02, 19.87], [4.93, 1.97, 19.87], [0.84, 3.31, 20.96], [0.6, 7.37, 20.94], [2.94, 2.24, 21.03], [4.54, 5.78, 21.31], [1.77, 5.23, 22.26], [5.71, 1.21, 22.36], [3.5, 4.28, 23.63], [3.55, 7.68, 22.0], [2.2, 1.21, 23.08], [5.51, 5.64, 23.57], [4.83, 4.51, 24.22], [3.08, 0.03, 23.32], [5.62, 3.27, 24.1], [2.32, 7.01, 23.97], [4.24, 0.39, 24.15], [4.66, 4.87, 25.7], [4.82, 1.72, 25.83], [2.1, 2.81, 24.9], [1.78, 0.49, 47.1], [1.78, 6.92, 46.63], [1.78, 5.04, 46.66], [1.78, 1.72, 45.64], [4.67, 7.74, 45.04], [0.45, 4.71, 45.24], [3.11, 4.71, 45.24], [3.15, 6.7, 45.27], [3.29, 2.9, 45.29], [0.41, 6.7, 45.28], [0.27, 2.9, 45.29], [1.78, 4.94, 43.86], [4.67, 4.78, 44.08], [4.67, 2.77, 43.97], [1.78, 6.87, 43.75], [1.78, 0.68, 43.7], [4.67, 0.87, 43.66], [4.67, 5.77, 42.34], [1.78, 3.79, 42.27], [3.21, 0.82, 42.33], [0.35, 0.82, 42.33], [0.17, 2.75, 42.34], [0.45, 6.94, 42.31], [3.38, 2.75, 42.34], [3.11, 6.94, 42.31], [4.67, 0.87, 40.98], [1.78, 0.71, 40.98], [1.78, 6.86, 40.83], [4.67, 2.81, 40.83], [4.67, 4.76, 40.68], [1.78, 4.92, 40.68], [1.78, 1.76, 39.33], [4.67, 7.91, 39.33], [0.34, 4.84, 39.33], [3.22, 4.84, 39.33], [3.09, 6.79, 39.33], [3.36, 2.89, 39.33], [0.47, 6.79, 39.33], [0.2, 2.89, 39.33], [1.78, 4.92, 37.98], [4.67, 4.76, 37.98], [4.67, 2.82, 37.83], [1.78, 6.86, 37.83], [1.78, 0.71, 37.68], [4.67, 0.87, 37.68], [4.67, 5.81, 36.33], [1.78, 3.86, 36.33], [3.22, 0.79, 36.33], [0.34, 0.79, 36.33], [0.2, 2.74, 36.33], [0.47, 6.93, 36.33], [3.36, 2.74, 36.33], [3.09, 6.94, 36.33], [4.67, 0.87, 34.97], [1.78, 0.71, 34.97], [1.78, 6.86, 34.83], [4.67, 2.81, 34.83], [4.67, 4.76, 34.68], [1.78, 4.92, 34.68], [1.78, 1.76, 33.33], [4.67, 7.91, 33.32], [0.34, 4.84, 33.33], [3.22, 4.84, 33.33], [3.09, 6.79, 33.33], [3.36, 2.89, 33.32], [0.47, 6.79, 33.33], [0.2, 2.89, 33.32], [1.78, 4.92, 31.97], [4.67, 4.76, 31.97], [4.67, 2.82, 31.82], [1.78, 6.86, 31.82], [1.78, 0.71, 31.68], [4.67, 0.87, 31.68], [4.67, 5.77, 30.29], [1.78, 3.86, 30.32], [3.22, 0.8, 30.34], [0.34, 0.8, 30.34], [0.19, 2.76, 30.33], [0.46, 6.92, 30.34], [3.37, 2.75, 30.32], [3.1, 6.92, 30.33], [4.67, 0.88, 29.0], [1.78, 0.67, 29.02], [1.78, 6.83, 28.86], [4.65, 2.84, 28.78], [4.63, 4.82, 28.55], [1.8, 4.93, 28.68], [1.77, 1.73, 27.4], [4.68, 7.8, 27.51], [0.38, 4.77, 27.29], [3.16, 4.78, 27.25], [3.09, 6.83, 27.27], [3.32, 2.89, 27.36], [0.44, 6.73, 27.37], [0.24, 2.91, 27.43], [1.75, 5.04, 25.95], [1.73, 7.01, 25.89], [1.32, 0.7, 25.83]], "largest_force_eV_per_A": 0.045}, "notes_on_the_results": {"warnings": ["ZnGa₂O₄'s bare levels, and so the dipole, are those of its partly filled plane, and may be far from a real surface's. So may the line-up, where the crystals hardly bond.", "The joined cell has rearranged, moving an atom of Ag in Ag₂SO₄ by 3.1 Å, and another search could end elsewhere."]}, "run_times": ["structure search with the learned potential PET-MAD and D3 (168 atoms): 418 s on 16 vCPUs (Intel Xeon).", "r²SCAN+rVV10 potentials and edges of a bulk crystal in our DFT code, 2 runs (14 atoms): 4 to 7 s each on 16 vCPUs (AMD EPYC).", "HSE06 band edges of a bulk crystal in our DFT code, 2 runs (14 atoms): 18 to 24 s each on 16 vCPUs (AMD EPYC, Intel Xeon).", "r²SCAN+rVV10 relaxation of a slab in our DFT code, 3 runs (70 to 168 atoms): 79 to 384 s each on 16 vCPUs (AMD EPYC, Intel Xeon).", "r²SCAN+rVV10 single point of a slab in our DFT code, 3 runs (70 to 168 atoms): 97 to 207 s each on 16 vCPUs (AMD EPYC, Intel Xeon)."]}